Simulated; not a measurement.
{"formula": "RaCa2(CO3)2F2", "space_group": "Cmcm", "property": "effective masses", "method": {"name": "r²SCAN without spin–orbit coupling or phonons, as the bare bands' conductivity masses, averaged over each edge's carriers at 300 K", "program": "The DFT code and BoltzTraP2 26.3.1"}, "notes": ["A carrier's mass is the harmonic mean over directions.", "The distance to the next band is the least at one k-point, among the states within 0.1 eV of the edge.", "Coordinates of k are in the reciprocal axes of the conventional cell.", "The remaining notes are on the crystal's structure and ground state.", "Nearly all the compounds of Ra from which the hull is built are copies of like elements' compounds, so a missing competing phase is likelier than usual.", "The gap in r²SCAN is typically 20 to 30% too narrow, by our tests."], "caution": "Some of these results are doubtful; see the notes after them.", "structure": {"cell": {"a": 12.633, "b": 5.903, "c": 9.495}, "sites": [["Ra", "4c", 0, 0.005, 0.25], ["Ca", "8e", 0.3533, 0, 0], ["C", "8g", 0.245, 0.6554, 0.25], ["O", "8g", 0.1433, 0.6268, 0.25], ["O", "16h", 0.2051, 0.1643, 0.1324], ["F", "8f", 0, 0.2691, 0.4952]], "relaxed_in": "r²SCAN", "starting_structure": "a guess, made by putting other elements into another crystal's structure, with its cell estimated from like compounds, by learned potentials and a fit to DFT's volumes"}, "values": {"electron_mass_mₑ": 1.7, "electron_masses_by_direction_mₑ": {"along b": 1.2, "along c": 1.3, "along a": 9.8}, "electron_density_of_states_mass_mₑ": 2.0, "effective_density_of_conduction_states_at_300_K_per_cm3": 7.3e+19, "conduction_bottom_at": "Γ", "distance_to_the_next_conduction_band_eV": 0.34, "hole_mass_mₑ": 4.4, "hole_masses_by_direction_mₑ": {"along c": 1.9, "along a": 11, "along b": 14}, "hole_density_of_states_mass_mₑ": 6.2, "effective_density_of_valence_states_at_300_K_per_cm3": 3.8e+20, "valence_top_at": "zone-boundary point k = (1, 0, 0)", "distance_to_the_next_valence_band_eV": 0.03}, "ground_state": {"method": "r²SCAN", "program": "dft", "energy_above_hull_meV_per_atom": 0, "magnetic_order": "none"}, "notes_on_the_results": {"on_the_method": {"known_error": "We have no test on bands as narrow as its holes', whose masses depend strongly on the functional, and whose real carriers often hop as small polarons, while in our tests the electrons' masses of 12 semiconductors were 8% off HSE06's."}}, "run_times": {"this_property": ["r²SCAN single point with band energies, 5 runs (26 atoms, 32 k-points): from 11 s (bands at 40 k-points) to 69 s (bands at 320 k-points) on 16 vCPUs (Intel Xeon), summing to 4.1 min.", "BoltzTraP2, band interpolation and Boltzmann transport (26 atoms, 6 bands, 484 irreducible k-points): 6 s on 4 vCPUs (AMD EPYC).", "Together these used 67 vCPU-minutes."]}}